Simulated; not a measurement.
{"formula": "Mg6IrGa2", "space_group": "P-62m", "property": "plasma frequency and Fermi velocity", "method": {"name": "r²SCAN", "program": "The DFT code and BoltzTraP2 26.3.1", "known_error": "In our tests on 28 metals, its plasma frequencies missed the measured ones by 13% in the median and were mostly too high, most of all in the magnets Fe and FeSn, at 1.7 and 2.6 times the measured."}, "notes": ["BoltzTraP2 interpolated the bands from 693 irreducible k-points. The sums over the Fermi surface are at 300 K, without spin–orbit coupling. The plasma frequency is Drude's, unscreened. All electrons are taken to have one mean free path λ, which isn't calculated. Correlations that make electrons heavier are left out."], "values": {"plasma_frequency_eV": 4.91, "rms_fermi_velocity_1e5_m_per_s": 8.15, "resistivity_times_mean_free_path_1e-16_ohm_m2": 17.5, "lowest_plasma_frequency_eV": 4.6, "highest_plasma_frequency_eV": 5.49, "resistivity_times_mean_free_path_along_best_axis_1e-16_ohm_m2": 15.1, "resistivity_times_mean_free_path_along_worst_axis_1e-16_ohm_m2": 19.1}, "structure": {"cell": {"a": 7.807, "c": 3.187}, "sites": [["Mg", "3f", 0.3676, 0, 0], ["Mg", "3g", 0.7291, 0, 0.5], ["Ir", "1a", 0, 0, 0], ["Ga", "2d", "1/3", "2/3", 0.5]], "relaxed_in": "r²SCAN", "starting_structure": "a guess, made by putting other elements into a known structure and scaling its cell"}, "ground_state": {"method": "r²SCAN", "program": "dft", "energy_above_hull_meV_per_atom": 36, "magnetic_order": "none"}, "notes_on_the_results": {"notes": ["The plasma frequency is 4.60 eV in the ab plane and 5.49 along c, with a root mean square of 4.91. On their own k-mesh, these sums have 0.26 states per eV and atom at the Fermi level.", "The resistivity times λ is 19.1 × 10⁻¹⁶ Ω m² in the ab plane and 15.1 along c, with a harmonic mean of 17.5."]}, "run_times": {"this_property": ["r²SCAN single point with band energies (9 atoms, 300 k-points, bands at 56 k-points): 16 s on 4 vCPUs (AMD EPYC).", "r²SCAN single point with band energies, 6 runs (9 atoms, 300 k-points): from 8 s (bands at 132 k-points) to 18 s (bands at 693 k-points) on 16 vCPUs (AMD EPYC), summing to 74 s.", "BoltzTraP2, band interpolation and Boltzmann transport, 4 runs (9 atoms): from 10 s (4 bands, 56 irreducible k-points) to 17 s (5 bands, 693 irreducible k-points) on 4 vCPUs (AMD EPYC), summing to 49 s.", "Together these used 24 vCPU-minutes."]}}